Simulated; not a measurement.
{"formula": "CaSc3Pt8", "space_group": "R3m", "property": "plasma frequency and Fermi velocity", "method": {"name": "r²SCAN", "program": "The DFT code and BoltzTraP2 26.3.1", "known_error": "In our tests on 28 metals, its plasma frequencies missed the measured ones by 13% in the median and were mostly too high, most of all in the magnets Fe and FeSn, at 1.7 and 2.6 times the measured."}, "notes": ["BoltzTraP2 interpolated the bands from 728 irreducible k-points. The sums over the Fermi surface are at 300 K, without spin–orbit coupling. The plasma frequency is Drude's, unscreened. All electrons are taken to have one mean free path λ, which isn't calculated. Correlations that make electrons heavier are left out."], "values": {"plasma_frequency_eV": 3.37, "rms_fermi_velocity_1e5_m_per_s": 3.74, "resistivity_times_mean_free_path_1e-16_ohm_m2": 17.7, "lowest_plasma_frequency_eV": 3.32, "highest_plasma_frequency_eV": 3.47, "resistivity_times_mean_free_path_along_best_axis_1e-16_ohm_m2": 16.7, "resistivity_times_mean_free_path_along_worst_axis_1e-16_ohm_m2": 18.2}, "structure": {"cell": {"a": 5.313, "c": 26.033}, "sites": [["Ca", "3a", 0, 0, 0], ["Sc", "3a", 0, 0, 0.1268], ["Sc", "3a", 0, 0, 0.5001], ["Sc", "3a", 0, 0, 0.6216], ["Pt", "3a", 0, 0, 0.3126], ["Pt", "3a", 0, 0, 0.8125], ["Pt", "9b", 0.1657, 0.8343, 0.3974], ["Pt", "9b", 0.1677, 0.8323, 0.8944]], "relaxed_in": "r²SCAN", "starting_structure": "a guess, made by putting other elements into a known structure and scaling its cell"}, "ground_state": {"method": "r²SCAN", "program": "dft", "energy_above_hull_meV_per_atom": 171, "magnetic_order": "none"}, "notes_on_the_results": {"notes": ["The plasma frequency is 3.32 eV in the ab plane and 3.47 along c, with a root mean square of 3.37. On their own k-mesh, these sums have 0.55 states per eV and atom at the Fermi level.", "The resistivity times λ is 18.2 × 10⁻¹⁶ Ω m² in the ab plane and 16.7 along c, with a harmonic mean of 17.7."]}, "run_times": {"this_property": ["r²SCAN single point with band energies (12 atoms, 256 k-points, bands at 48 k-points): 54 s on 4 vCPUs (Intel Xeon).", "r²SCAN single point with band energies, 6 runs (12 atoms, 256 k-points): from 17 s (bands at 290 k-points) to 92 s (bands at 728 k-points) on 16 vCPUs, summing to 5.0 min.", "BoltzTraP2, band interpolation and Boltzmann transport, 4 runs (12 atoms, 7 bands): from 4 s (132 irreducible k-points) to 8 s (728 irreducible k-points) on 4 vCPUs (Intel Xeon), summing to 22 s.", "Together these used 86 vCPU-minutes."]}}